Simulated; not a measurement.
{"formula": "In6PoO12", "space_group": "R-3", "property": "orbital make-up of the electronic states", "method": {"name": "r²SCAN, with Löwdin's projections of the states", "program": "our DFT code", "known_error": "In our tests on 61 crystals, our DFT code and VASP agreed within 0.05 eV on a centre and 1 point on a share nine times in ten, but another choice of orbitals often changes a share by 10 to 60% of itself, and typically moves a centre by 0.1 eV, or by 0.3 for an early metal's d and 0.7 for a metal's p."}, "notes": ["Our DFT code projects the states on free atoms' orbitals, made orthogonal by Löwdin's method, and our own script averages over energy, so counts and shares are approximate.", "A shell's centre is the mean energy of the middle 80% of its filled states, over all its element's atoms, and its marks are the means around their 10% and 90% points. Its count includes its share of the bonds, so a formally empty shell has one too.", "What a shell has below the lowest energy that is counted, as in the 2s bands of N, O and F, is left out, so its count can be short.", "Energies are from the valence-band top, and states are counted down to −12 eV, or −17 for In 5s. A shell may have gaps between its marks, so its centre is a mean and needn't be a level. Weight in a distant band can pull a mark far out, and the centre too.", "The shares of the highest filled and the lowest empty state are means over any states that are degenerate with them. Those within 0.3 eV can differ, since a flatter band nearby can outweigh that state.", "The rest of the states lies in shells that aren't named, such as most elements' outer s, or in no orbital, as between the atoms.", "These states are calculated without spin–orbit coupling, which would split In 5p and Po 6p.", "The remaining notes are on the crystal's structure and ground state.", "Nearly all the compounds of Po from which the hull is built are copies of like elements' compounds, so a missing competing phase is likelier than usual.", "The gap of an oxide of Zn, Cd, In or tetravalent Sn in r²SCAN is often half the real one."], "values": {"filled_shells": {"In 5s": {"electrons_per_atom": 0.5, "centre_eV": -4.4, "lower_mark_eV": -5.5, "upper_mark_eV": -2.7}, "In 5p": {"electrons_per_atom": 0.7, "centre_eV": -2.67, "lower_mark_eV": -4.6, "upper_mark_eV": -1.1}, "Po 6p": {"electrons_per_atom": 1.3, "centre_eV": -4.55, "lower_mark_eV": -5.4, "upper_mark_eV": -2.4}, "O 2p": {"electrons_per_atom": 4.9, "centre_eV": -1.84, "lower_mark_eV": -4.6, "upper_mark_eV": -0.2}}, "shares_within_0.3_eV_of_the_valence_band_top_percent": {"O 2p": 96, "the rest": 4}, "shares_within_0.3_eV_of_the_conduction_band_bottom_percent": {"O 2p": 35, "In 5s": 31, "In 5p": 2, "the rest": 32}, "shares_of_the_highest_filled_state_percent": {"O 2p": 94, "the rest": 5}, "shares_of_the_lowest_empty_state_percent": {"In 5s": 39, "O 2p": 26, "the rest": 35}}, "structure": {"cell": {"a": 9.601, "c": 9.057}, "sites": [["In", "18f", 0.0317, 0.2476, 0.6418], ["Po", "3a", 0, 0, 0], ["O", "18f", 0.0205, 0.2177, 0.3941], ["O", "18f", 0.0218, 0.1905, 0.8804]], "relaxed_in": "r²SCAN", "starting_structure": "a guess, made by putting other elements into another crystal's structure, with its cell estimated from like compounds, by learned potentials and a fit to DFT's volumes"}, "ground_state": {"method": "r²SCAN", "program": "our DFT code", "energy_above_hull_meV_per_atom": 30, "magnetic_order": "none"}, "run_times": {"this_property": ["Our DFT code, r²SCAN single point with density of states (19 atoms, 4×4×4 k-mesh, 9×9×9 k-mesh for the density of states): 27 s on 16 vCPUs (Intel Xeon)."]}}